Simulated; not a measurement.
{"formula": "Ac2SnAt2", "space_group": "R-3m", "property": "orbital make-up of the electronic states", "method": {"name": "r²SCAN+rVV10, with Löwdin's projections of the states", "program": "our DFT code", "known_error": "In our tests on 61 crystals, our DFT code and VASP agreed within 0.05 eV on a centre and 1 point on a share nine times in ten, but another choice of orbitals often changes a share by 10 to 60% of itself, and typically moves a centre by 0.1 eV, or by 0.3 for an early metal's d and 0.7 for a metal's p."}, "notes": ["Our DFT code projects the states on free atoms' orbitals, made orthogonal by Löwdin's method, and our own script averages over energy, so counts and shares are approximate.", "A shell's centre is the mean energy of the middle 80% of its filled states, over all its element's atoms, and its marks are the means around their 10% and 90% points. Its count includes its share of the bonds, so a formally empty shell has one too.", "Energies are from the valence-band top, and states are counted down to −12 eV, or −17 for Ac 6d, Sn 5s, Sn 5p and At 6p. A shell may have gaps between its marks, so its centre is a mean and needn't be a level. Weight in a distant band can pull a mark far out, and the centre too.", "The shares of the highest filled and the lowest empty state are means over any states that are degenerate with them. Those within 0.3 eV can differ, since a flatter band nearby can outweigh that state.", "The rest of the states lies in shells that aren't named, such as most elements' outer s, or in no orbital, as between the atoms. Most metals' empty p shells aren't projected on, so their neighbours' counts and shares take in part of that weight.", "The d shell of Ac is wide enough to take in part of the neighbours' states, so its weight in the filled states can be too high.", "The f shell of Ac is empty in the free atom, so its count is mixed in from other states, and its weight in the filled states depends much on the projection.", "r²SCAN puts the empty f levels of Ac too low, so their share of the lowest empty states can be too high.", "These states are calculated without spin–orbit coupling, which would split At 6p and Sn 5p, and could mix or swap the make-up of the band edges.", "The remaining notes are on the crystal's structure and ground state.", "Nearly all the compounds of At from which the hull is built are copies of like elements' compounds, so a missing competing phase is likelier than usual.", "Spin–orbit coupling, left out unless a result names it, is strong in At. In our r²SCAN tests it raised four astatides' formation energies by 0.2 eV per At atom, lowered KAtF₄'s by as much, and narrowed the astatides' gaps by up to 0.9 eV.", "The ground state's two gaps alone don't show whether spin–orbit coupling has inverted the bands.", "With spin–orbit coupling a gap in r²SCAN+rVV10 is usually too narrow, unless the bands are inverted, so it needn't be nearer the real one than the gap without."], "caution": "The crystal's structure or ground state is in some doubt; see the notes after the results.", "structure": {"cell": {"a": 4.829, "c": 33.843}, "sites": [["Ac", "6c", 0, 0, 0.3874], ["Sn", "3a", 0, 0, 0], ["At", "6c", 0, 0, 0.2156]], "relaxed_in": "r²SCAN+rVV10", "starting_structure": "a guess, made by putting other elements into another crystal's structure, with its cell estimated from like compounds, by learned potentials and a fit to DFT's volumes"}, "values": {"filled_shells": {"Ac 6d": {"electrons_per_atom": 1.9, "centre_eV": -2.09, "lower_mark_eV": -8.2, "upper_mark_eV": -0.2}, "Ac 5f": {"electrons_per_atom": 0.3, "centre_eV": -1.9, "lower_mark_eV": -5.0, "upper_mark_eV": -0.2}, "Sn 5s": {"electrons_per_atom": 1.3, "centre_eV": -6.17, "lower_mark_eV": -7.0, "upper_mark_eV": -5.4}, "Sn 5p": {"electrons_per_atom": 3.2, "centre_eV": -0.67, "lower_mark_eV": -4.1, "upper_mark_eV": -0.2}, "At 6p": {"electrons_per_atom": 5.2, "centre_eV": -3.1, "lower_mark_eV": -3.8, "upper_mark_eV": -2.4}}, "shares_within_0.3_eV_of_the_valence_band_top_percent": {"Sn 5p": 47, "Ac 6d": 40, "Ac 5f": 7, "At 6p": 4, "the rest": 2}, "shares_within_0.3_eV_of_the_conduction_band_bottom_percent": {"Ac 6d": 88, "At 6p": 4, "Ac 5f": 3, "Sn 5p": 3, "the rest": 2}, "shares_of_the_highest_filled_state_percent": {"Sn 5p": 45, "Ac 6d": 34, "Ac 5f": 11, "At 6p": 10, "the rest": 1}, "shares_of_the_lowest_empty_state_percent": {"Ac 6d": 93, "At 6p": 4, "Ac 5f": 1, "the rest": 3}}, "ground_state": {"method": "r²SCAN+rVV10", "program": "our DFT code", "energy_above_hull_meV_per_atom": 0, "magnetic_order": "none"}, "notes_on_the_results": {"notes": ["The remaining notes are on the crystal's structure and ground state.", "At its size, the gap in r²SCAN+rVV10 is typically 20 to 40% too narrow, by our tests, and can be under half the real one."]}, "run_times": {"this_property": ["Our DFT code, r²SCAN+rVV10 single point with density of states (5 atoms, 7×7×7 k-mesh, 14×14×14 k-mesh for the density of states): 40 s on 16 vCPUs (Intel Xeon)."]}}